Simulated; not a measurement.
{"series": "Thermal ALD from Ti(CH3CH(CH3)O)4 and SiH3Cl", "what_changes": "the film or its face", "about": "These values are gathered from the members' own records, and the series may have further members that aren't given here. A pair of members is compared in the methods that have both. The methods disagree on it if two put it in opposite orders, each by more than any stated margin, and it's otherwise too close to tell if one is within that margin. Signs are counted likewise. A percentage is null where the mean size is within the margin. Agreement between methods doesn't show that they're right.", "quantities": [{"quantity": "the lowest temperature at which the precursor by itself goes on depositing its metal, or a carbide, nitride, oxide or phosphide of it, in K", "methods_and_checks": ["Our own mean-field simulations of thermal ALD on one face of the film, every 25 °C from 50 to 650 °C, with rate constants from plane-wave DFT: rev-vdW-DF2's structures and vibrations, and each functional's single points. Doses are 10 Pa of the precursor for 2 s and 100 Pa of each co-reactant for 10 s. optB88-vdW is close kin to rev-vdW-DF2, and RPBE has no dispersion, which can give a molecule a false barrier to landing. The model has only the film's own surface and buries free carbon only where a quantity says so, so it can miss the decomposition that ends a real window. It assumes that by-products never return, so that an uphill cycle can run, that a dose of Si or B limits itself, and that just one layer of a compound film can react in a cycle, and mixes freely. It also assumes that H and a co-reactant's own species don't crowd the precursor's, though in DFT's layers they do. Many windows rest on that, so a note gives rev-vdW-DF2's value with shared crowding where it differs. Each cycle has its own list of steps, whose choice can change a carbon-bearing precursor's growth hundreds of times, and decide whether there is any. A full layer can jam, since a step's products need their whole size in it, which can give a false lack of growth. Growth can be very sensitive to those sizes: making one residue 7% smaller cut one cycle's a hundredfold, and giving fragments that differ only in H their own sizes, in place of one, moved some onsets by over 200 K, in several functionals alike. Growth counts as the film's where it's near its composition, the precursor doesn't go on depositing with its residues, and no one foreign solid stays favoured, with over one atom a nm² of its foreign elements on the face, through all the doses (in unlimited growth, the precursor's) of the last cycle, or of most of the last ones where they swing. One usually is after some dose, so a real film may be impure. Growth doesn't count as self-limited where a longer dose of the precursor, or of a co-reactant with Al or Zn, was found to raise the deposit steeply, to several layers. All four functionals put every checked deposition from a halide, a carbonyl or RuO4 too far uphill, by about half of its enthalpy's mean size, so a lack of growth, or etching, may be false even where they agree. This model missed our pass mark against published processes (70% of each outcome right, and temperatures within 50 K, better than guessing their median and 75% in order). So did an earlier version, whose cases guided its changes. It ran at its own doses, on flat faces, and is fitted to no case, but wasn't built blind to any. Growth counted, self-limited or not, at any temperature that the paper tried, unless one foreign solid stayed favoured. The figures are rev-vdW-DF2's. Its new cases are too few for a pass. Of 6 processes that grew the metal, it grew it in 3, but all of those are just old cases with one more dose. In 6 that grew an oxide or a nitride, it grew no metal, but nothing else either. For 7 precursors, its temperatures of decomposition were a mean 219 K from the published ones (42% of the absolute temperature; +162 K with its sign), or 120 K (23%; +40 K) if their carbon can become graphite, against 85 K for guessing their median. Many of the published ones are only upper bounds, and one is disputed. On the old cases, which are no test of the changes, it grew the metal in 19 of the 24 that did (RPBE in 4, and rev-vdW-DF2 in 2 if every adsorbate crowds every other), and wrongly in 3 of the 11 that didn't. It was off by 78 K (16%; +58 K) in 18 lowest reported temperatures of growth, against 47 K for guessing, and by 267 K (50%; +255 K) in 8 of decomposition, or 126 K (24%; +37 K) with graphite, against 86 K. Temperatures outside 50 to 650 °C count as those ends, and without graphite 9 of the 15 precursors didn't decompose below 650 °C. Most of the processes that grew the metal burn the ligands of Ru, Rh or Ir, and none confirms the model's growth from a chloride, or of a silicide or an aluminide. The model also missed our pass mark on published processes for Co, Cu, Ni, Pt, W and four nitrides, with no silicide or aluminide among them. They were listed beforehand, but the model was then changed after runs on closely related cycles, and a few weren't calculated. In rev-vdW-DF2 it grew the metal in 13 of 15 that did (7 if every adsorbate crowds every other, and 4 in RPBE), though two of those were only a Cu precursor's own decomposition. The count stayed at 13 until more of nitrogen's steps were added, which made it 14, but that came after these results had been seen, so the gain is no test. It grew the metal in just 2 of 12 more that had been set aside as poorer tests. It grew a conducting nitride in 2 of 10 that did, and only from 450 °C. Of 28 that gave an oxide, another nitride or nothing, it wrongly grew the conductor in 11 (4 with that crowding), and nothing in 14. With O₂ or O₃ as the only co-reactant, all 12 processes of Co, Cu, Ni and W really gave oxides, but it gave the metal in 7. It was off by a mean 122 K (23% of the absolute temperature; +89 K with its sign) in 11 lowest reported temperatures of growth, most of all on the nitrides, against 79 K for guessing their median. In 11 temperatures of decomposition, many only bounds and none on Cu or Ni, it was off by 264 K (51%; +264 K), or 135 K (26%; +84 K) with graphite, against 66 K. Those figures count as 650 °C the 2 that didn't grow below that, and the 7 that didn't decompose (1 with graphite)."], "members": [{"member": "C49-TiSi₂(021)", "note": "No temperature can be given in RPBE. With shared crowding, 648 K. Any metal from the precursor by itself grows at this compound face's rates, though it would soon cover the face, so such growth may be false. The precursor's carbon has no sink in the model's main runs, so any that stays shuts the face, and limits the growth by assumption. A lack of deposition by the precursor alone, or a window's upper end, is therefore no sign that it's stable. In the other limit, if its carbon can also become graphite with no barrier, which may be too easy, the precursor alone first goes on depositing at 200 °C in rev-vdW-DF2. Only bare C atoms and chains become graphite, so any other fragments can jam the face, and delay that by over 100 K.", "rev-vdW-DF2": 598.0, "r²SCAN+rVV10": 648.0, "optB88-vdW": 698.0}, {"member": "C54-TiSi₂(111)", "note": "No temperature can be given in rev-vdW-DF2, r²SCAN+rVV10, optB88-vdW and RPBE. The precursor's carbon has no sink in the model's main runs, so any that stays shuts the face, and limits the growth by assumption. A lack of deposition by the precursor alone, or a window's upper end, is therefore no sign that it's stable. In the other limit, if its carbon can also become graphite with no barrier, which may be too easy, the precursor alone first goes on depositing at 650 °C in rev-vdW-DF2. Only bare C atoms and chains become graphite, so any other fragments can jam the face, and delay that by over 100 K. Near or below the simulated amounts of O*, DFT's layers rebuild the face or react, so their saturation is unsure, and a real face may go on reacting."}, {"member": "C54-TiSi₂(131)", "note": "No temperature can be given in rev-vdW-DF2 and r²SCAN+rVV10. With shared crowding, 823 K. Any metal from the precursor by itself grows at this compound face's rates, though it would soon cover the face, so such growth may be false. The precursor's carbon has no sink in the model's main runs, so any that stays shuts the face, and limits the growth by assumption. A lack of deposition by the precursor alone, or a window's upper end, is therefore no sign that it's stable. In the other limit, if its carbon can also become graphite with no barrier, which may be too easy, the precursor alone first goes on depositing at 300 °C in rev-vdW-DF2. Only bare C atoms and chains become graphite, so any other fragments can jam the face, and delay that by over 100 K.", "optB88-vdW": 898.0, "RPBE": 573.0}, {"member": "Ti₅Si₃(0001)", "note": "No temperature can be given in rev-vdW-DF2, r²SCAN+rVV10, optB88-vdW and RPBE. The precursor's carbon has no sink in the model's main runs, so any that stays shuts the face, and limits the growth by assumption. A lack of deposition by the precursor alone, or a window's upper end, is therefore no sign that it's stable. In the other limit, if its carbon can also become graphite with no barrier, which may be too easy, the precursor alone still stops up to 650 °C in rev-vdW-DF2. Other residues, or fragments that don't reach bare C, can still shut the face, so that is no sign of stability either."}]}, {"quantity": "the lowest temperature at which one dose of the precursor by itself leaves a C atom a nm² in broken ligands, in K", "methods_and_checks": ["Our own mean-field simulations of thermal ALD on one face of the film, every 25 °C from 50 to 650 °C, with rate constants from plane-wave DFT: rev-vdW-DF2's structures and vibrations, and each functional's single points. Doses are 10 Pa of the precursor for 2 s and 100 Pa of each co-reactant for 10 s. optB88-vdW is close kin to rev-vdW-DF2, and RPBE has no dispersion, which can give a molecule a false barrier to landing. The model has only the film's own surface and buries free carbon only where a quantity says so, so it can miss the decomposition that ends a real window. It assumes that by-products never return, so that an uphill cycle can run, that a dose of Si or B limits itself, and that just one layer of a compound film can react in a cycle, and mixes freely. It also assumes that H and a co-reactant's own species don't crowd the precursor's, though in DFT's layers they do. Many windows rest on that, so a note gives rev-vdW-DF2's value with shared crowding where it differs. Each cycle has its own list of steps, whose choice can change a carbon-bearing precursor's growth hundreds of times, and decide whether there is any. A full layer can jam, since a step's products need their whole size in it, which can give a false lack of growth. Growth can be very sensitive to those sizes: making one residue 7% smaller cut one cycle's a hundredfold, and giving fragments that differ only in H their own sizes, in place of one, moved some onsets by over 200 K, in several functionals alike. Growth counts as the film's where it's near its composition, the precursor doesn't go on depositing with its residues, and no one foreign solid stays favoured, with over one atom a nm² of its foreign elements on the face, through all the doses (in unlimited growth, the precursor's) of the last cycle, or of most of the last ones where they swing. One usually is after some dose, so a real film may be impure. Growth doesn't count as self-limited where a longer dose of the precursor, or of a co-reactant with Al or Zn, was found to raise the deposit steeply, to several layers. All four functionals put every checked deposition from a halide, a carbonyl or RuO4 too far uphill, by about half of its enthalpy's mean size, so a lack of growth, or etching, may be false even where they agree. This model missed our pass mark against published processes (70% of each outcome right, and temperatures within 50 K, better than guessing their median and 75% in order). So did an earlier version, whose cases guided its changes. It ran at its own doses, on flat faces, and is fitted to no case, but wasn't built blind to any. Growth counted, self-limited or not, at any temperature that the paper tried, unless one foreign solid stayed favoured. The figures are rev-vdW-DF2's. Its new cases are too few for a pass. Of 6 processes that grew the metal, it grew it in 3, but all of those are just old cases with one more dose. In 6 that grew an oxide or a nitride, it grew no metal, but nothing else either. For 7 precursors, its temperatures of decomposition were a mean 219 K from the published ones (42% of the absolute temperature; +162 K with its sign), or 120 K (23%; +40 K) if their carbon can become graphite, against 85 K for guessing their median. Many of the published ones are only upper bounds, and one is disputed. On the old cases, which are no test of the changes, it grew the metal in 19 of the 24 that did (RPBE in 4, and rev-vdW-DF2 in 2 if every adsorbate crowds every other), and wrongly in 3 of the 11 that didn't. It was off by 78 K (16%; +58 K) in 18 lowest reported temperatures of growth, against 47 K for guessing, and by 267 K (50%; +255 K) in 8 of decomposition, or 126 K (24%; +37 K) with graphite, against 86 K. Temperatures outside 50 to 650 °C count as those ends, and without graphite 9 of the 15 precursors didn't decompose below 650 °C. Most of the processes that grew the metal burn the ligands of Ru, Rh or Ir, and none confirms the model's growth from a chloride, or of a silicide or an aluminide. The model also missed our pass mark on published processes for Co, Cu, Ni, Pt, W and four nitrides, with no silicide or aluminide among them. They were listed beforehand, but the model was then changed after runs on closely related cycles, and a few weren't calculated. In rev-vdW-DF2 it grew the metal in 13 of 15 that did (7 if every adsorbate crowds every other, and 4 in RPBE), though two of those were only a Cu precursor's own decomposition. The count stayed at 13 until more of nitrogen's steps were added, which made it 14, but that came after these results had been seen, so the gain is no test. It grew the metal in just 2 of 12 more that had been set aside as poorer tests. It grew a conducting nitride in 2 of 10 that did, and only from 450 °C. Of 28 that gave an oxide, another nitride or nothing, it wrongly grew the conductor in 11 (4 with that crowding), and nothing in 14. With O₂ or O₃ as the only co-reactant, all 12 processes of Co, Cu, Ni and W really gave oxides, but it gave the metal in 7. It was off by a mean 122 K (23% of the absolute temperature; +89 K with its sign) in 11 lowest reported temperatures of growth, most of all on the nitrides, against 79 K for guessing their median. In 11 temperatures of decomposition, many only bounds and none on Cu or Ni, it was off by 264 K (51%; +264 K), or 135 K (26%; +84 K) with graphite, against 66 K. Those figures count as 650 °C the 2 that didn't grow below that, and the 7 that didn't decompose (1 with graphite)."], "members": [{"member": "C49-TiSi₂(021)", "note": "None up to 923 K in RPBE. Any metal from the precursor by itself grows at this compound face's rates, though it would soon cover the face, so such growth may be false. The precursor's carbon has no sink in the model's main runs, so any that stays shuts the face, and limits the growth by assumption. A lack of deposition by the precursor alone, or a window's upper end, is therefore no sign that it's stable. In the other limit, if its carbon can also become graphite with no barrier, which may be too easy, the precursor alone first goes on depositing at 200 °C in rev-vdW-DF2. Only bare C atoms and chains become graphite, so any other fragments can jam the face, and delay that by over 100 K.", "rev-vdW-DF2": 398.0, "r²SCAN+rVV10": 448.0, "optB88-vdW": 448.0}, {"member": "C54-TiSi₂(111)", "note": "None up to 923 K in RPBE. With shared crowding, 398 K. The precursor's carbon has no sink in the model's main runs, so any that stays shuts the face, and limits the growth by assumption. A lack of deposition by the precursor alone, or a window's upper end, is therefore no sign that it's stable. In the other limit, if its carbon can also become graphite with no barrier, which may be too easy, the precursor alone first goes on depositing at 650 °C in rev-vdW-DF2. Only bare C atoms and chains become graphite, so any other fragments can jam the face, and delay that by over 100 K. Near or below the simulated amounts of O*, DFT's layers rebuild the face or react, so their saturation is unsure, and a real face may go on reacting.", "rev-vdW-DF2": 373.0, "r²SCAN+rVV10": 398.0, "optB88-vdW": 398.0}, {"member": "C54-TiSi₂(131)", "note": "Perhaps lower in rev-vdW-DF2, r²SCAN+rVV10 and optB88-vdW. With shared crowding, 498 K. Any metal from the precursor by itself grows at this compound face's rates, though it would soon cover the face, so such growth may be false. The precursor's carbon has no sink in the model's main runs, so any that stays shuts the face, and limits the growth by assumption. A lack of deposition by the precursor alone, or a window's upper end, is therefore no sign that it's stable. In the other limit, if its carbon can also become graphite with no barrier, which may be too easy, the precursor alone first goes on depositing at 300 °C in rev-vdW-DF2. Only bare C atoms and chains become graphite, so any other fragments can jam the face, and delay that by over 100 K.", "rev-vdW-DF2": 323.0, "r²SCAN+rVV10": 323.0, "optB88-vdW": 323.0, "RPBE": 648.0}, {"member": "Ti₅Si₃(0001)", "note": "None up to 923 K in RPBE. Perhaps lower in rev-vdW-DF2, r²SCAN+rVV10 and optB88-vdW. The precursor's carbon has no sink in the model's main runs, so any that stays shuts the face, and limits the growth by assumption. A lack of deposition by the precursor alone, or a window's upper end, is therefore no sign that it's stable. In the other limit, if its carbon can also become graphite with no barrier, which may be too easy, the precursor alone still stops up to 650 °C in rev-vdW-DF2. Other residues, or fragments that don't reach bare C, can still shut the face, so that is no sign of stability either.", "rev-vdW-DF2": 323.0, "r²SCAN+rVV10": 323.0, "optB88-vdW": 323.0}], "agreement": {"margin": 25.0, "all methods but RPBE": {"on_each_member's_sign": {"agree": 4, "disagree": 0}, "on_each_pair's_order": {"agree": 4, "disagree": 0, "too_close_to_tell": 2}}, "all methods": {"on_each_member's_sign": {"agree": 4, "disagree": 0}, "on_each_pair's_order": {"agree": 4, "disagree": 0, "too_close_to_tell": 2}}, "r²SCAN+rVV10 against rev-vdW-DF2": {"on_each_member's_sign": {"agree": 4, "disagree": 0}, "on_each_pair's_order": {"agree": 4, "disagree": 0, "too_close_to_tell": 2}, "mean_difference": 18.8, "mean_absolute_difference_as_percent_of_the_mean_size": 5.3, "mean_absolute_difference_in_changes_between_members_as_percent_of_their_mean_size": 63.6}, "optB88-vdW against rev-vdW-DF2": {"on_each_member's_sign": {"agree": 4, "disagree": 0}, "on_each_pair's_order": {"agree": 4, "disagree": 0, "too_close_to_tell": 2}, "mean_difference": 18.8, "mean_absolute_difference_as_percent_of_the_mean_size": 5.3, "mean_absolute_difference_in_changes_between_members_as_percent_of_their_mean_size": 63.6}}}, {"quantity": "the lowest temperature at which the precursor by itself goes on depositing if its carbon can also become graphite with no barrier, in K", "methods_and_checks": ["Our own mean-field simulations of thermal ALD on one face of the film, every 25 °C from 50 to 650 °C, with rate constants from plane-wave DFT: rev-vdW-DF2's structures and vibrations, and each functional's single points. Doses are 10 Pa of the precursor for 2 s and 100 Pa of each co-reactant for 10 s. optB88-vdW is close kin to rev-vdW-DF2, and RPBE has no dispersion, which can give a molecule a false barrier to landing. The model has only the film's own surface and buries free carbon only where a quantity says so, so it can miss the decomposition that ends a real window. It assumes that by-products never return, so that an uphill cycle can run, that a dose of Si or B limits itself, and that just one layer of a compound film can react in a cycle, and mixes freely. It also assumes that H and a co-reactant's own species don't crowd the precursor's, though in DFT's layers they do. Many windows rest on that, so a note gives rev-vdW-DF2's value with shared crowding where it differs. Each cycle has its own list of steps, whose choice can change a carbon-bearing precursor's growth hundreds of times, and decide whether there is any. A full layer can jam, since a step's products need their whole size in it, which can give a false lack of growth. Growth can be very sensitive to those sizes: making one residue 7% smaller cut one cycle's a hundredfold, and giving fragments that differ only in H their own sizes, in place of one, moved some onsets by over 200 K, in several functionals alike. Growth counts as the film's where it's near its composition, the precursor doesn't go on depositing with its residues, and no one foreign solid stays favoured, with over one atom a nm² of its foreign elements on the face, through all the doses (in unlimited growth, the precursor's) of the last cycle, or of most of the last ones where they swing. One usually is after some dose, so a real film may be impure. Growth doesn't count as self-limited where a longer dose of the precursor, or of a co-reactant with Al or Zn, was found to raise the deposit steeply, to several layers. All four functionals put every checked deposition from a halide, a carbonyl or RuO4 too far uphill, by about half of its enthalpy's mean size, so a lack of growth, or etching, may be false even where they agree. This model missed our pass mark against published processes (70% of each outcome right, and temperatures within 50 K, better than guessing their median and 75% in order). So did an earlier version, whose cases guided its changes. It ran at its own doses, on flat faces, and is fitted to no case, but wasn't built blind to any. Growth counted, self-limited or not, at any temperature that the paper tried, unless one foreign solid stayed favoured. The figures are rev-vdW-DF2's. Its new cases are too few for a pass. Of 6 processes that grew the metal, it grew it in 3, but all of those are just old cases with one more dose. In 6 that grew an oxide or a nitride, it grew no metal, but nothing else either. For 7 precursors, its temperatures of decomposition were a mean 219 K from the published ones (42% of the absolute temperature; +162 K with its sign), or 120 K (23%; +40 K) if their carbon can become graphite, against 85 K for guessing their median. Many of the published ones are only upper bounds, and one is disputed. On the old cases, which are no test of the changes, it grew the metal in 19 of the 24 that did (RPBE in 4, and rev-vdW-DF2 in 2 if every adsorbate crowds every other), and wrongly in 3 of the 11 that didn't. It was off by 78 K (16%; +58 K) in 18 lowest reported temperatures of growth, against 47 K for guessing, and by 267 K (50%; +255 K) in 8 of decomposition, or 126 K (24%; +37 K) with graphite, against 86 K. Temperatures outside 50 to 650 °C count as those ends, and without graphite 9 of the 15 precursors didn't decompose below 650 °C. Most of the processes that grew the metal burn the ligands of Ru, Rh or Ir, and none confirms the model's growth from a chloride, or of a silicide or an aluminide. The model also missed our pass mark on published processes for Co, Cu, Ni, Pt, W and four nitrides, with no silicide or aluminide among them. They were listed beforehand, but the model was then changed after runs on closely related cycles, and a few weren't calculated. In rev-vdW-DF2 it grew the metal in 13 of 15 that did (7 if every adsorbate crowds every other, and 4 in RPBE), though two of those were only a Cu precursor's own decomposition. The count stayed at 13 until more of nitrogen's steps were added, which made it 14, but that came after these results had been seen, so the gain is no test. It grew the metal in just 2 of 12 more that had been set aside as poorer tests. It grew a conducting nitride in 2 of 10 that did, and only from 450 °C. Of 28 that gave an oxide, another nitride or nothing, it wrongly grew the conductor in 11 (4 with that crowding), and nothing in 14. With O₂ or O₃ as the only co-reactant, all 12 processes of Co, Cu, Ni and W really gave oxides, but it gave the metal in 7. It was off by a mean 122 K (23% of the absolute temperature; +89 K with its sign) in 11 lowest reported temperatures of growth, most of all on the nitrides, against 79 K for guessing their median. In 11 temperatures of decomposition, many only bounds and none on Cu or Ni, it was off by 264 K (51%; +264 K), or 135 K (26%; +84 K) with graphite, against 66 K. Those figures count as 650 °C the 2 that didn't grow below that, and the 7 that didn't decompose (1 with graphite)."], "members": [{"member": "C49-TiSi₂(021)", "note": "No temperature can be given in RPBE. With shared crowding, 498 K. Any metal from the precursor by itself grows at this compound face's rates, though it would soon cover the face, so such growth may be false. The precursor's carbon has no sink in the model's main runs, so any that stays shuts the face, and limits the growth by assumption. A lack of deposition by the precursor alone, or a window's upper end, is therefore no sign that it's stable. In the other limit, if its carbon can also become graphite with no barrier, which may be too easy, the precursor alone first goes on depositing at 200 °C in rev-vdW-DF2. Only bare C atoms and chains become graphite, so any other fragments can jam the face, and delay that by over 100 K.", "rev-vdW-DF2": 473.0, "r²SCAN+rVV10": 523.0, "optB88-vdW": 498.0}, {"member": "C54-TiSi₂(111)", "note": "No temperature can be given in r²SCAN+rVV10, optB88-vdW and RPBE. With shared crowding, none. The precursor's carbon has no sink in the model's main runs, so any that stays shuts the face, and limits the growth by assumption. A lack of deposition by the precursor alone, or a window's upper end, is therefore no sign that it's stable. In the other limit, if its carbon can also become graphite with no barrier, which may be too easy, the precursor alone first goes on depositing at 650 °C in rev-vdW-DF2. Only bare C atoms and chains become graphite, so any other fragments can jam the face, and delay that by over 100 K. Near or below the simulated amounts of O*, DFT's layers rebuild the face or react, so their saturation is unsure, and a real face may go on reacting.", "rev-vdW-DF2": 923.0}, {"member": "C54-TiSi₂(131)", "note": "Any metal from the precursor by itself grows at this compound face's rates, though it would soon cover the face, so such growth may be false. The precursor's carbon has no sink in the model's main runs, so any that stays shuts the face, and limits the growth by assumption. A lack of deposition by the precursor alone, or a window's upper end, is therefore no sign that it's stable. In the other limit, if its carbon can also become graphite with no barrier, which may be too easy, the precursor alone first goes on depositing at 300 °C in rev-vdW-DF2. Only bare C atoms and chains become graphite, so any other fragments can jam the face, and delay that by over 100 K.", "rev-vdW-DF2": 573.0, "r²SCAN+rVV10": 723.0, "optB88-vdW": 548.0, "RPBE": 523.0}, {"member": "Ti₅Si₃(0001)", "note": "No temperature can be given in rev-vdW-DF2, r²SCAN+rVV10, optB88-vdW and RPBE. The precursor's carbon has no sink in the model's main runs, so any that stays shuts the face, and limits the growth by assumption. A lack of deposition by the precursor alone, or a window's upper end, is therefore no sign that it's stable. In the other limit, if its carbon can also become graphite with no barrier, which may be too easy, the precursor alone still stops up to 650 °C in rev-vdW-DF2. Other residues, or fragments that don't reach bare C, can still shut the face, so that is no sign of stability either."}], "agreement": {"margin": 25.0, "all methods but RPBE": {"on_each_member's_sign": {"agree": 2, "disagree": 0}, "on_each_pair's_order": {"agree": 1, "disagree": 0}}, "all methods": {"on_each_member's_sign": {"agree": 2, "disagree": 0}, "on_each_pair's_order": {"agree": 1, "disagree": 0}}, "r²SCAN+rVV10 against rev-vdW-DF2": {"on_each_member's_sign": {"agree": 2, "disagree": 0}, "on_each_pair's_order": {"agree": 1, "disagree": 0}, "mean_difference": 100.0, "mean_absolute_difference_as_percent_of_the_mean_size": 19.1, "mean_absolute_difference_in_changes_between_members_as_percent_of_their_mean_size": 100.0}, "optB88-vdW against rev-vdW-DF2": {"on_each_member's_sign": {"agree": 2, "disagree": 0}, "on_each_pair's_order": {"agree": 1, "disagree": 0}, "mean_difference": 0.0, "mean_absolute_difference_as_percent_of_the_mean_size": 4.8, "mean_absolute_difference_in_changes_between_members_as_percent_of_their_mean_size": 50.0}}}, {"quantity": "the width of the film's window of self-limited growth up to 400 °C, in K (25 for each temperature in it)", "methods_and_checks": ["Our own mean-field simulations of thermal ALD on one face of the film, every 25 °C from 50 to 650 °C, with rate constants from plane-wave DFT: rev-vdW-DF2's structures and vibrations, and each functional's single points. Doses are 10 Pa of the precursor for 2 s and 100 Pa of each co-reactant for 10 s. optB88-vdW is close kin to rev-vdW-DF2, and RPBE has no dispersion, which can give a molecule a false barrier to landing. The model has only the film's own surface and buries free carbon only where a quantity says so, so it can miss the decomposition that ends a real window. It assumes that by-products never return, so that an uphill cycle can run, that a dose of Si or B limits itself, and that just one layer of a compound film can react in a cycle, and mixes freely. It also assumes that H and a co-reactant's own species don't crowd the precursor's, though in DFT's layers they do. Many windows rest on that, so a note gives rev-vdW-DF2's value with shared crowding where it differs. Each cycle has its own list of steps, whose choice can change a carbon-bearing precursor's growth hundreds of times, and decide whether there is any. A full layer can jam, since a step's products need their whole size in it, which can give a false lack of growth. Growth can be very sensitive to those sizes: making one residue 7% smaller cut one cycle's a hundredfold, and giving fragments that differ only in H their own sizes, in place of one, moved some onsets by over 200 K, in several functionals alike. Growth counts as the film's where it's near its composition, the precursor doesn't go on depositing with its residues, and no one foreign solid stays favoured, with over one atom a nm² of its foreign elements on the face, through all the doses (in unlimited growth, the precursor's) of the last cycle, or of most of the last ones where they swing. One usually is after some dose, so a real film may be impure. Growth doesn't count as self-limited where a longer dose of the precursor, or of a co-reactant with Al or Zn, was found to raise the deposit steeply, to several layers. All four functionals put every checked deposition from a halide, a carbonyl or RuO4 too far uphill, by about half of its enthalpy's mean size, so a lack of growth, or etching, may be false even where they agree. This model missed our pass mark against published processes (70% of each outcome right, and temperatures within 50 K, better than guessing their median and 75% in order). So did an earlier version, whose cases guided its changes. It ran at its own doses, on flat faces, and is fitted to no case, but wasn't built blind to any. Growth counted, self-limited or not, at any temperature that the paper tried, unless one foreign solid stayed favoured. The figures are rev-vdW-DF2's. Its new cases are too few for a pass. Of 6 processes that grew the metal, it grew it in 3, but all of those are just old cases with one more dose. In 6 that grew an oxide or a nitride, it grew no metal, but nothing else either. For 7 precursors, its temperatures of decomposition were a mean 219 K from the published ones (42% of the absolute temperature; +162 K with its sign), or 120 K (23%; +40 K) if their carbon can become graphite, against 85 K for guessing their median. Many of the published ones are only upper bounds, and one is disputed. On the old cases, which are no test of the changes, it grew the metal in 19 of the 24 that did (RPBE in 4, and rev-vdW-DF2 in 2 if every adsorbate crowds every other), and wrongly in 3 of the 11 that didn't. It was off by 78 K (16%; +58 K) in 18 lowest reported temperatures of growth, against 47 K for guessing, and by 267 K (50%; +255 K) in 8 of decomposition, or 126 K (24%; +37 K) with graphite, against 86 K. Temperatures outside 50 to 650 °C count as those ends, and without graphite 9 of the 15 precursors didn't decompose below 650 °C. Most of the processes that grew the metal burn the ligands of Ru, Rh or Ir, and none confirms the model's growth from a chloride, or of a silicide or an aluminide. The model also missed our pass mark on published processes for Co, Cu, Ni, Pt, W and four nitrides, with no silicide or aluminide among them. They were listed beforehand, but the model was then changed after runs on closely related cycles, and a few weren't calculated. In rev-vdW-DF2 it grew the metal in 13 of 15 that did (7 if every adsorbate crowds every other, and 4 in RPBE), though two of those were only a Cu precursor's own decomposition. The count stayed at 13 until more of nitrogen's steps were added, which made it 14, but that came after these results had been seen, so the gain is no test. It grew the metal in just 2 of 12 more that had been set aside as poorer tests. It grew a conducting nitride in 2 of 10 that did, and only from 450 °C. Of 28 that gave an oxide, another nitride or nothing, it wrongly grew the conductor in 11 (4 with that crowding), and nothing in 14. With O₂ or O₃ as the only co-reactant, all 12 processes of Co, Cu, Ni and W really gave oxides, but it gave the metal in 7. It was off by a mean 122 K (23% of the absolute temperature; +89 K with its sign) in 11 lowest reported temperatures of growth, most of all on the nitrides, against 79 K for guessing their median. In 11 temperatures of decomposition, many only bounds and none on Cu or Ni, it was off by 264 K (51%; +264 K), or 135 K (26%; +84 K) with graphite, against 66 K. Those figures count as 650 °C the 2 that didn't grow below that, and the 7 that didn't decompose (1 with graphite)."], "members": [{"member": "C49-TiSi₂(021)", "note": "Any metal from the precursor by itself grows at this compound face's rates, though it would soon cover the face, so such growth may be false. The precursor's carbon has no sink in the model's main runs, so any that stays shuts the face, and limits the growth by assumption. A lack of deposition by the precursor alone, or a window's upper end, is therefore no sign that it's stable. In the other limit, if its carbon can also become graphite with no barrier, which may be too easy, the precursor alone first goes on depositing at 200 °C in rev-vdW-DF2. Only bare C atoms and chains become graphite, so any other fragments can jam the face, and delay that by over 100 K. Near or below the simulated amounts of SiCl*, DFT's layers rebuild the face or react, so their saturation is unsure, and a real face may go on reacting.", "rev-vdW-DF2": 0.0, "r²SCAN+rVV10": 0.0, "optB88-vdW": 0.0, "RPBE": 0.0}, {"member": "C54-TiSi₂(111)", "note": "The precursor's carbon has no sink in the model's main runs, so any that stays shuts the face, and limits the growth by assumption. A lack of deposition by the precursor alone, or a window's upper end, is therefore no sign that it's stable. In the other limit, if its carbon can also become graphite with no barrier, which may be too easy, the precursor alone first goes on depositing at 650 °C in rev-vdW-DF2. Only bare C atoms and chains become graphite, so any other fragments can jam the face, and delay that by over 100 K. Near or below the simulated amounts of O* and Si*, DFT's layers rebuild the face or react, so their saturation is unsure, and a real face may go on reacting.", "rev-vdW-DF2": 0.0, "r²SCAN+rVV10": 0.0, "optB88-vdW": 0.0, "RPBE": 0.0}, {"member": "C54-TiSi₂(131)", "note": "Any metal from the precursor by itself grows at this compound face's rates, though it would soon cover the face, so such growth may be false. The precursor's carbon has no sink in the model's main runs, so any that stays shuts the face, and limits the growth by assumption. A lack of deposition by the precursor alone, or a window's upper end, is therefore no sign that it's stable. In the other limit, if its carbon can also become graphite with no barrier, which may be too easy, the precursor alone first goes on depositing at 300 °C in rev-vdW-DF2. Only bare C atoms and chains become graphite, so any other fragments can jam the face, and delay that by over 100 K. Near or below the simulated amounts of Si*, DFT's layers rebuild the face or react, so their saturation is unsure, and a real face may go on reacting.", "rev-vdW-DF2": 0.0, "r²SCAN+rVV10": 0.0, "optB88-vdW": 0.0, "RPBE": 0.0}, {"member": "Ti₅Si₃(0001)", "note": "The precursor's carbon has no sink in the model's main runs, so any that stays shuts the face, and limits the growth by assumption. A lack of deposition by the precursor alone, or a window's upper end, is therefore no sign that it's stable. In the other limit, if its carbon can also become graphite with no barrier, which may be too easy, the precursor alone still stops up to 650 °C in rev-vdW-DF2. Other residues, or fragments that don't reach bare C, can still shut the face, so that is no sign of stability either.", "rev-vdW-DF2": 0.0, "r²SCAN+rVV10": 0.0, "optB88-vdW": 0.0, "RPBE": 0.0}], "agreement": {"margin": 25.0, "all methods but RPBE": {"on_each_member's_sign": {"agree": 0, "disagree": 0, "too_close_to_tell": 4}, "on_each_pair's_order": {"agree": 0, "disagree": 0, "too_close_to_tell": 6}}, "all methods": {"on_each_member's_sign": {"agree": 0, "disagree": 0, "too_close_to_tell": 4}, "on_each_pair's_order": {"agree": 0, "disagree": 0, "too_close_to_tell": 6}}, "r²SCAN+rVV10 against rev-vdW-DF2": {"on_each_member's_sign": {"agree": 0, "disagree": 0, "too_close_to_tell": 4}, "on_each_pair's_order": {"agree": 0, "disagree": 0, "too_close_to_tell": 6}, "mean_difference": 0.0, "mean_absolute_difference_as_percent_of_the_mean_size": null, "mean_absolute_difference_in_changes_between_members_as_percent_of_their_mean_size": null}, "optB88-vdW against rev-vdW-DF2": {"on_each_member's_sign": {"agree": 0, "disagree": 0, "too_close_to_tell": 4}, "on_each_pair's_order": {"agree": 0, "disagree": 0, "too_close_to_tell": 6}, "mean_difference": 0.0, "mean_absolute_difference_as_percent_of_the_mean_size": null, "mean_absolute_difference_in_changes_between_members_as_percent_of_their_mean_size": null}, "RPBE against rev-vdW-DF2": {"on_each_member's_sign": {"agree": 0, "disagree": 0, "too_close_to_tell": 4}, "on_each_pair's_order": {"agree": 0, "disagree": 0, "too_close_to_tell": 6}, "mean_difference": 0.0, "mean_absolute_difference_as_percent_of_the_mean_size": null, "mean_absolute_difference_in_changes_between_members_as_percent_of_their_mean_size": null}}}]}